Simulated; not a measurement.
{"material": "Pm-3m SrMg(111) on R-3m Al₄C₃(0001)", "family": "metals on semiconductors and insulators", "design": {"substrate": "Al4C3", "film": "SrMg", "fit": 1}, "method": "One abrupt interface between two stoichiometric slabs in vacuum, at 0 K, with the film strained to the substrate. Each crystal was relaxed beforehand in r²SCAN+rVV10 in VASP. The learned potential PET-MAD ranked its faces and endings, and with D3 chose the arrangement, and but for a ferromagnet set the film's thinning and inner displacements and each slab's far face, which DFT holds as they are. r²SCAN+rVV10 in our DFT code (PAW, 480 eV, dipole correction) relaxed up to 6 Å on each side of the interface, and the same atoms of each slab alone, for up to three pairs of endings. The values are those of the pair with the highest work of separation less what its two cuts cost in the potential. Band edges are those of the unstrained bulk crystals in HSE06, plus any spin–orbit shift from r²SCAN in VASP, lined up by the atoms' potentials in each slab's middle, and followed to the interface along any field there.", "check_against_measurements": {"summary": "The barriers were compared with published measurements on 249 pairs, whatever face was measured and with a pair's two barriers related by its measured gap, and were 0.45 eV off for electrons and 0.53 for holes (root mean square), with the largest misses on wide gaps. Their differences between two substrates under one metal beat predicting none, though for electrons only narrowly without the gaps of over 5 eV, but those between two metals on one substrate didn't: they were 0.44 eV off against 0.38, though 70% of those measured at 0.2 eV or more had the right sign. The works were compared with those of 62 pairs, mostly from liquid drops on ceramics or glass and then raised by 28% (the median by which the solid metals' calculated surface energies exceed their liquids' measured surface tensions), and were 0.76 J/m² too high on average, most of all on nitrides, SiC and diamond, and their differences were worse than predicting none (1.04 against 0.54 J/m²). The dipole is unchecked. Where two metals' barriers were calculated to differ by 0.65 eV or more, the measured difference was typically a third of that, so a ranking of metals is the calculation's, and may not hold in real contacts. The 25 electron barriers that were calculated at 0.6 eV or less, with 1.5 eV or more for holes, were 0.5 eV too low on average. About a fifth of the library was added after this comparison: most of its magnets, ordered alloys and semimetals, every crystal of over 24 atoms, and those with Pr, Nd or a noble gas. Eleven electron barriers with those metals, seven of them Cr's, were then 0.77 eV off, or 0.43 without Cr on BN, which was 2.2 eV too low. Three more were stopped unfinished.", "properties": {"electron barrier": {"bar": "missed, with an error in a change of substrate of 0.63 eV, against a bar of 0.40 and 1.31 for predicting no change", "least_change_taken_as_resolved": "0.65 eV"}, "hole barrier": {"bar": "missed, with an error in a change of substrate of 0.80 eV, against a bar of 0.40 and 1.71 for predicting no change", "least_change_taken_as_resolved": "0.8 eV"}}, "failed": {"a barrier's change between two metals on one substrate": "an error of 0.44 eV, against a bar of 0.40 and 0.38 for predicting no change", "work of separation": "an error in a change of 1.04 J/m², against a bar of 0.45 and 0.54 for predicting no change"}}, "warnings": ["Nothing tests whether the two crystals would react, or whether this interface could be grown. Other faces, endings or oxygen contents can give very different values."], "caution": "Some of these results are doubtful; see the notes after them.", "substrate": {"formula": "Al4C3", "space_group": "R-3m", "lattice_lengths_A": [3.33, 3.33, 24.898], "face": "(0001)", "cells_in_the_ending": 1, "outer_planes_before_relaxing": "Al, C at 0.3 Å, Al at 2.2 Å", "hse06_gap_eV": 2.14, "spin_orbit_coupling_included": false, "bare_ionisation_energy_eV": 4.65, "bare_electron_affinity_eV": 2.5}, "film": {"formula": "SrMg", "space_group": "Pm-3m", "lattice_lengths_A": [4.179, 4.179, 4.179], "face": "(111)", "cells_in_the_ending": 1, "outer_planes_before_relaxing": "Mg, Sr at 1.2 Å, Mg at 2.4 Å", "bare_work_function_eV": 3.02}, "fit": "1 cell of SrMg(111) on 3 of Al₄C₃(0001), with [1-10] along [10-10], in 28.8 Å² and 73 atoms; the film is strained by −2.4% and −2.4% in the plane and +0.8% along its normal", "values": {"electron_barrier_eV": 0.74, "hole_barrier_eV": 1.4, "work_of_separation_J_per_m2": 1.24, "shortest_distance_across_A": 2.29, "interface_dipole_eV": -0.23}, "standard_errors": {}, "definitions": {"electron_barrier_eV": "The substrate's conduction edge less the Fermi level.", "hole_barrier_eV": "The Fermi level less the substrate's valence edge.", "work_of_separation_J_per_m2": "The energy to part the interface into two relaxed slabs, with the film still strained.", "shortest_distance_across_A": "The shortest distance between an atom of the substrate and one of the film.", "interface_dipole_eV": "How far joining raises the film's levels against the substrate's, from where a common vacuum level puts them."}, "search": ["the learned potential PET-MAD, with D3's dispersion, relaxed 32 placings of 2 pairs of endings, and has a work of separation of 0.99 J/m² for this one", "Al₄C₃ ends, before relaxing and in one cell of its face, in Al, C at 0.3 Å, Al at 2.2 Å", "SrMg ends, before relaxing and in one cell of its face, in Mg, Sr at 1.2 Å, Mg at 2.4 Å"], "other_endings": ["in the same DFT with SrMg ending in Sr, Mg at 1.2 Å, Sr at 2.4 Å, which ranks 0.81 J/m² behind: electron barrier 0.17 eV, hole barrier 1.98 eV, dipole −0.19 eV and work of separation 0.43 J/m²"], "bonding": "shortest distance across 2.29 Å (Mg–C, the film's atom first); contacts within 1.17 times their covalent radii and 0.7 Å of both atoms' shortest: Mg–C 6.9 per nm² at 2.29–2.47 Å, Mg–Al 20.8 per nm² at 2.79–2.91 Å", "structure": {"cell_A": [[0.0, 5.768, 0.0], [-4.996, -2.884, 0.0], [0.0, 0.0, 50.4]], "symbols": "Al C Al C Al C Al Al C Al C Al C Al Al C Al C Al C Al Al C Al C Al C Al Al C Al C Al C Al Al C Al C Al C Al Al C Al C Al C Al Al C Al C Al C Al Al C Al C Al C Al Sr Mg Sr Mg Sr Mg Sr Mg Sr Mg", "substrate_atoms": 63, "positions_from_the_learned_potential_A": [[-3.33, 1.92, 7.39], [-3.33, -0.01, 7.63], [-3.33, -0.0, 9.57], [-3.33, 1.92, 10.58], [-1.66, 0.96, 11.56], [-1.67, 0.96, 13.47], [-3.33, 1.92, 13.81], [-1.67, 0.96, 15.62], [-3.33, 1.92, 15.96], [-3.33, 1.92, 17.87], [-1.67, 0.96, 18.86], [-1.67, 2.88, 19.86], [-1.67, 2.88, 21.77], [-1.67, 0.96, 22.1], [-0.0, 0.0, 23.92], [-1.67, 0.96, 24.26], [-1.69, 0.96, 26.16], [-3.32, 0.01, 27.19], [-3.33, 1.93, 28.16], [-3.33, 1.93, 30.16], [-4.98, -2.83, 30.3], [-0.0, 1.92, 7.39], [-0.0, 5.76, 7.63], [-4.99, 2.88, 9.57], [-0.0, 1.92, 10.58], [-3.33, 3.84, 11.56], [-3.33, -1.92, 13.47], [-0.0, 1.92, 13.81], [-3.33, -1.92, 15.62], [-5.0, -0.96, 15.96], [-5.0, -0.96, 17.87], [-3.33, -1.92, 18.86], [-3.33, -0.0, 19.86], [-3.33, -0.0, 21.77], [-3.33, -1.92, 22.1], [-1.67, 2.88, 23.92], [-3.33, -1.92, 24.26], [-3.31, 3.84, 26.16], [-0.0, 5.76, 27.19], [-4.99, -0.96, 28.07], [-4.99, -0.95, 29.99], [-1.63, 2.86, 30.29], [-1.67, 4.8, 7.39], [-1.67, 2.88, 7.63], [-1.66, 2.88, 9.57], [-1.67, 4.8, 10.58], [-4.99, 0.96, 11.56], [-0.0, 3.85, 13.47], [-1.67, -0.96, 13.81], [-0.0, 3.85, 15.62], [-1.67, -0.96, 15.96], [-1.67, -0.96, 17.87], [-0.0, 3.85, 18.86], [-0.0, -0.0, 19.86], [-0.0, -0.0, 21.77], [-0.0, 3.85, 22.1], [-3.33, 0.0, 23.92], [-5.0, 0.96, 24.26], [-5.0, 0.99, 26.16], [-1.68, 2.9, 27.19], [-1.66, -0.96, 28.15], [-1.66, -0.95, 30.14], [-3.38, -0.0, 30.3], [-1.66, -0.95, 43.01], [-4.98, -0.95, 41.52], [-3.32, 1.94, 40.53], [-1.65, -0.95, 39.4], [-4.98, -0.95, 38.03], [-3.32, 1.94, 36.96], [-1.65, -0.95, 35.74], [-4.98, -0.95, 34.01], [-3.32, 1.93, 33.26], [-1.66, -0.95, 32.45]], "relaxed_positions_A": [[-3.33, 1.92, 7.39], [-3.33, -0.01, 7.63], [-3.33, -0.0, 9.57], [-3.33, 1.92, 10.58], [-1.66, 0.96, 11.56], [-1.67, 0.96, 13.47], [-3.33, 1.92, 13.81], [-1.67, 0.96, 15.62], [-3.33, 1.92, 15.96], [-3.33, 1.92, 17.87], [-1.67, 0.96, 18.86], [-1.67, 2.88, 19.86], [-1.67, 2.88, 21.77], [-1.67, 0.96, 22.1], [0.0, 0.0, 23.92], [-1.67, 0.96, 24.26], [-1.67, 0.96, 26.18], [-3.33, 0.0, 27.17], [-3.33, 1.92, 28.17], [-3.33, 1.92, 30.11], [-4.98, -2.88, 30.37], [-0.0, 1.92, 7.39], [-0.0, 5.76, 7.63], [-4.99, 2.88, 9.57], [0.0, 1.92, 10.58], [-3.33, 3.84, 11.56], [-3.33, -1.92, 13.47], [0.0, 1.92, 13.81], [-3.33, -1.92, 15.62], [-5.0, -0.96, 15.96], [-5.0, -0.96, 17.87], [-3.33, -1.92, 18.86], [-3.33, 0.0, 19.86], [-3.33, 0.0, 21.77], [-3.33, -1.92, 22.1], [-1.67, 2.88, 23.92], [-3.33, -1.92, 24.26], [-3.33, 3.84, 26.18], [0.0, 5.77, 27.17], [-5.0, -0.96, 28.16], [-4.99, -0.96, 30.09], [-1.67, 2.87, 30.37], [-1.67, 4.8, 7.39], [-1.67, 2.88, 7.63], [-1.66, 2.88, 9.57], [-1.67, 4.8, 10.58], [-4.99, 0.96, 11.56], [0.0, 3.85, 13.47], [-1.67, -0.96, 13.81], [0.0, 3.85, 15.62], [-1.67, -0.96, 15.96], [-1.67, -0.96, 17.87], [0.0, 3.85, 18.86], [0.0, 0.0, 19.86], [0.0, 0.0, 21.77], [0.0, 3.85, 22.1], [-3.33, 0.0, 23.92], [-5.0, 0.96, 24.26], [-4.99, 0.96, 26.18], [-1.67, 2.88, 27.17], [-1.66, -0.96, 28.17], [-1.66, -0.96, 30.09], [-3.34, 0.01, 30.37], [-1.64, -0.93, 43.14], [-4.97, -0.93, 41.66], [-3.3, 1.96, 40.66], [-1.64, -0.92, 39.54], [-4.97, -0.92, 38.17], [-3.31, 1.94, 37.14], [-1.65, -0.95, 35.76], [-5.0, -0.96, 32.56], [-3.33, 1.92, 33.38], [-1.66, -0.96, 32.38]], "largest_force_eV_per_A": 0.077}, "notes_on_the_results": {"known_limit": "The crystals have begun to react or mix, which the values include, where atoms have lost at least half of their shortest bonds to their own crystal and are bonded to the other: 1 Mg of SrMg (from Sr to C). Against measurements of liquid metals on crystals with a gap, this method's works of separation did worse than predicting no change. They are those of ideal, clean faces, and can be many times the measured ones, above all on diamond, SiC and nitrides. Where a line on other endings gives only their values, their warnings weren't printed. Such an ending may have a field, charge in its bands, next to no gap or rearranged atoms, as about half of those in a test of junctions did. Our DFT code often warns that a k-mesh, which is shifted off Γ, lacks the crystal's symmetry. For 107 bulk crystals with that warning, the HSE06 gaps were within 0.1 eV of VASP's. Its effect on the slabs is untested.", "warnings": ["The interface has rearranged, moving an atom of Mg in SrMg by 2.0 Å. The work includes that, and another search could end elsewhere."]}, "run_times": ["structure search with the learned potential PET-MAD and D3 (73 atoms): 138 s on 16 vCPUs (AMD EPYC).", "r²SCAN+rVV10 potentials and edges of a bulk crystal in our DFT code (7 atoms): 5 s on 16 vCPUs (AMD EPYC).", "HSE06 band edges of a bulk crystal in our DFT code (7 atoms): 17 s on 16 vCPUs (AMD EPYC).", "r²SCAN+rVV10 relaxation of a slab in our DFT code, 4 runs (10 to 73 atoms): 23 to 115 s each on 16 vCPUs (AMD EPYC, Intel Xeon).", "r²SCAN+rVV10 single point of a slab in our DFT code, 4 runs (10 to 73 atoms): 10 to 82 s each on 16 vCPUs (AMD EPYC, Intel Xeon).", "r²SCAN+rVV10 relaxation of a slab in our DFT code (10 atoms): 25 s on 16 vCPUs (AMD EPYC).", "r²SCAN+rVV10 single point of a slab in our DFT code (10 atoms): 14 s on 16 vCPUs (AMD EPYC)."]}